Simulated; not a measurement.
{"series": "added HX (8.1 per nm², or 4/3 for each (1×1) cell of the unreconstructed face), on GaN(10-10), with one OH on each top Ga and one H on each top N", "what_changes": "the halogen X", "about": "These values are gathered from the members' own records, and the series may have further members that aren't given here. A pair of members is compared in the methods that have both. The methods disagree on it if two put it in opposite orders, each by more than any stated margin, and it's otherwise too close to tell if one is within that margin. Signs are counted likewise. A percentage is null where the mean size is within the margin. Agreement between methods doesn't show that they're right.", "quantities": [{"quantity": "the mean energy of HX(g) → HX(surface, split or whole), in eV", "methods_and_checks": ["r²SCAN+rVV10, on the lowest structures that a search on learned potentials and DFT's relaxations found. A mean or a change counts from the starting surface. RPBE, rev-vdW-DF2 and HSE06 are single points on the r²SCAN+rVV10 structures and lattice, and of those only rev-vdW-DF2 has dispersion. The cell keeps the untreated lattice, so a modified layer can be strained. Energies have no zero-point, thermal or spin–orbit terms, and none is a barrier. These values haven't been checked against measurements."], "members": [{"member": "F", "note": "Back bonds broken in the cell: 8 (6 of them to the starting surface's bridging OH, NHₓ or F). Added atoms that lie beneath a neighbour, other than H on N, O or a halogen: 0. Atoms other than H, N, O, S and halogens that lie over 1.2 Å from the starting places that they best match: 1 Ga (up to 2.4 Å; 1 lifted by over 1.5 Å, and at most 1.6). Still whole: 0 of the 8 HF. New bonds among the surface's own atoms: 1 Ga–N. New bonds to the starting surface's terminal groups aren't counted, though those can take part. Formed, and still on the surface: 1 H₂O, 1 H₃O⁺, 1 NH₃ (1 bonded to an atom of the surface) and 1 NH₄⁺.", "r²SCAN+rVV10": -1.23, "RPBE": -0.73, "rev-vdW-DF2": -1.07, "HSE06": -0.96}, {"member": "Cl", "note": "Back bonds broken in the cell: 6 (6 of them to the starting surface's bridging OH, NHₓ or F). Added atoms that lie beneath a neighbour, other than H on N, O or a halogen: 0. Still whole: 0 of the 8 HCl. Formed, and still on the surface: 2 H₂O, 1 H₃O⁺ and 2 NH₄⁺.", "r²SCAN+rVV10": -1.16, "RPBE": -0.73, "rev-vdW-DF2": -1.07, "HSE06": -0.96}], "agreement": {"margin": 0.03, "all methods": {"on_each_member's_sign": {"agree": 2, "disagree": 0}, "on_each_pair's_order": {"agree": 0, "disagree": 0, "too_close_to_tell": 1}}, "RPBE against r²SCAN+rVV10": {"on_each_member's_sign": {"agree": 2, "disagree": 0}, "on_each_pair's_order": {"agree": 0, "disagree": 0, "too_close_to_tell": 1}, "mean_difference": 0.465, "mean_absolute_difference_as_percent_of_the_mean_size": 38.9, "mean_absolute_difference_in_changes_between_members_as_percent_of_their_mean_size": 100.0}, "rev-vdW-DF2 against r²SCAN+rVV10": {"on_each_member's_sign": {"agree": 2, "disagree": 0}, "on_each_pair's_order": {"agree": 0, "disagree": 0, "too_close_to_tell": 1}, "mean_difference": 0.125, "mean_absolute_difference_as_percent_of_the_mean_size": 10.5, "mean_absolute_difference_in_changes_between_members_as_percent_of_their_mean_size": 100.0}, "HSE06 against r²SCAN+rVV10": {"on_each_member's_sign": {"agree": 2, "disagree": 0}, "on_each_pair's_order": {"agree": 0, "disagree": 0, "too_close_to_tell": 1}, "mean_difference": 0.235, "mean_absolute_difference_as_percent_of_the_mean_size": 19.7, "mean_absolute_difference_in_changes_between_members_as_percent_of_their_mean_size": 100.0}}}, {"quantity": "the rise of the vacuum level over the slab's inside, in eV", "methods_and_checks": ["r²SCAN+rVV10, on the lowest structures that a search on learned potentials and DFT's relaxations found. A mean or a change counts from the starting surface. RPBE, rev-vdW-DF2 and HSE06 are single points on the r²SCAN+rVV10 structures and lattice, and of those only rev-vdW-DF2 has dispersion. The cell keeps the untreated lattice, so a modified layer can be strained. Energies have no zero-point, thermal or spin–orbit terms, and none is a barrier. These values haven't been checked against measurements. A rebuilt layer's shift of levels depends on the structure that its search ended in, which all the methods share. In 76 such layers a second search moved it by a mean 22% (0.24 eV) in r²SCAN+rVV10, and by up to 2 eV, with a change of sign. It moved 78 plain overlayers' shifts by a mean 4%, and seven of those by 0.05 to 0.5 eV."], "members": [{"member": "F", "r²SCAN+rVV10": -0.19, "RPBE": -0.2, "rev-vdW-DF2": -0.17, "HSE06": -0.2}, {"member": "Cl", "r²SCAN+rVV10": 1.23, "RPBE": 1.19, "rev-vdW-DF2": 1.16, "HSE06": 1.24}], "agreement": {"margin": 0.03, "all methods": {"on_each_member's_sign": {"agree": 2, "disagree": 0}, "on_each_pair's_order": {"agree": 1, "disagree": 0}}, "RPBE against r²SCAN+rVV10": {"on_each_member's_sign": {"agree": 2, "disagree": 0}, "on_each_pair's_order": {"agree": 1, "disagree": 0}, "mean_difference": -0.025, "mean_absolute_difference_as_percent_of_the_mean_size": 3.5, "mean_absolute_difference_in_changes_between_members_as_percent_of_their_mean_size": 2.1}, "rev-vdW-DF2 against r²SCAN+rVV10": {"on_each_member's_sign": {"agree": 2, "disagree": 0}, "on_each_pair's_order": {"agree": 1, "disagree": 0}, "mean_difference": -0.025, "mean_absolute_difference_as_percent_of_the_mean_size": 6.3, "mean_absolute_difference_in_changes_between_members_as_percent_of_their_mean_size": 6.3}, "HSE06 against r²SCAN+rVV10": {"on_each_member's_sign": {"agree": 2, "disagree": 0}, "on_each_pair's_order": {"agree": 1, "disagree": 0}, "mean_difference": 0.0, "mean_absolute_difference_as_percent_of_the_mean_size": 1.4, "mean_absolute_difference_in_changes_between_members_as_percent_of_their_mean_size": 1.4}}}, {"quantity": "the energy to take off GaX₃(g), in eV", "methods_and_checks": ["r²SCAN+rVV10. Each value is one local removal from the lowest structure that a search found, with ligands from within 5 Å. What stays behind was only relaxed, so a value is an upper bound, and can jump by several eV between members with the atom that was within reach and how well its hole heals. All the methods share those structures, so their agreement doesn't make such a jump a trend in etching. None has been checked against a measurement. RPBE, rev-vdW-DF2 and HSE06 are single points on the r²SCAN+rVV10 structures and lattice, and of those only rev-vdW-DF2 has dispersion. The cell keeps the untreated lattice, so a modified layer can be strained. Energies have no zero-point, thermal or spin–orbit terms, and none is a barrier."], "members": [{"member": "F", "note": "Bonds cut: 2 Ga–O. It had 3 of its 3 ligands already.", "r²SCAN+rVV10": 4.59, "RPBE": 2.75, "rev-vdW-DF2": 3.95, "HSE06": 3.84}, {"member": "Cl", "note": "Bonds cut: 1 Ga–O and 2 Ga–N. It had 1 of its 3 ligands, and took 2 from other atoms.", "r²SCAN+rVV10": 2.99, "RPBE": 1.49, "rev-vdW-DF2": 2.69, "HSE06": 2.25}], "agreement": {"margin": 0.03, "all methods": {"on_each_member's_sign": {"agree": 2, "disagree": 0}, "on_each_pair's_order": {"agree": 1, "disagree": 0}}, "RPBE against r²SCAN+rVV10": {"on_each_member's_sign": {"agree": 2, "disagree": 0}, "on_each_pair's_order": {"agree": 1, "disagree": 0}, "mean_difference": -1.67, "mean_absolute_difference_as_percent_of_the_mean_size": 44.1, "mean_absolute_difference_in_changes_between_members_as_percent_of_their_mean_size": 21.2}, "rev-vdW-DF2 against r²SCAN+rVV10": {"on_each_member's_sign": {"agree": 2, "disagree": 0}, "on_each_pair's_order": {"agree": 1, "disagree": 0}, "mean_difference": -0.47, "mean_absolute_difference_as_percent_of_the_mean_size": 12.4, "mean_absolute_difference_in_changes_between_members_as_percent_of_their_mean_size": 21.2}, "HSE06 against r²SCAN+rVV10": {"on_each_member's_sign": {"agree": 2, "disagree": 0}, "on_each_pair's_order": {"agree": 1, "disagree": 0}, "mean_difference": -0.745, "mean_absolute_difference_as_percent_of_the_mean_size": 19.7, "mean_absolute_difference_in_changes_between_members_as_percent_of_their_mean_size": 0.6}}}, {"quantity": "the energy to take off NH₃(g), in eV", "methods_and_checks": ["r²SCAN+rVV10. Each value is one local removal from the lowest structure that a search found, with ligands from within 5 Å. What stays behind was only relaxed, so a value is an upper bound, and can jump by several eV between members with the atom that was within reach and how well its hole heals. All the methods share those structures, so their agreement doesn't make such a jump a trend in etching. None has been checked against a measurement. RPBE, rev-vdW-DF2 and HSE06 are single points on the r²SCAN+rVV10 structures and lattice, and of those only rev-vdW-DF2 has dispersion. The cell keeps the untreated lattice, so a modified layer can be strained. Energies have no zero-point, thermal or spin–orbit terms, and none is a barrier."], "members": [{"member": "F", "note": "Bonds cut: 1 N–H. It had 3 of its 3 ligands already.", "r²SCAN+rVV10": 1.65, "RPBE": 1.08, "rev-vdW-DF2": 1.59, "HSE06": 1.33}, {"member": "Cl", "note": "Bonds cut: 1 N–H. It had 3 of its 3 ligands already.", "r²SCAN+rVV10": 2.0, "RPBE": 2.04, "rev-vdW-DF2": 1.97, "HSE06": 2.09}], "agreement": {"margin": 0.03, "all methods": {"on_each_member's_sign": {"agree": 2, "disagree": 0}, "on_each_pair's_order": {"agree": 1, "disagree": 0}}, "RPBE against r²SCAN+rVV10": {"on_each_member's_sign": {"agree": 2, "disagree": 0}, "on_each_pair's_order": {"agree": 1, "disagree": 0}, "mean_difference": -0.265, "mean_absolute_difference_as_percent_of_the_mean_size": 16.7, "mean_absolute_difference_in_changes_between_members_as_percent_of_their_mean_size": 174.3}, "rev-vdW-DF2 against r²SCAN+rVV10": {"on_each_member's_sign": {"agree": 2, "disagree": 0}, "on_each_pair's_order": {"agree": 1, "disagree": 0}, "mean_difference": -0.045, "mean_absolute_difference_as_percent_of_the_mean_size": 2.5, "mean_absolute_difference_in_changes_between_members_as_percent_of_their_mean_size": 8.6}, "HSE06 against r²SCAN+rVV10": {"on_each_member's_sign": {"agree": 2, "disagree": 0}, "on_each_pair's_order": {"agree": 1, "disagree": 0}, "mean_difference": -0.115, "mean_absolute_difference_as_percent_of_the_mean_size": 11.2, "mean_absolute_difference_in_changes_between_members_as_percent_of_their_mean_size": 117.1}}}]}